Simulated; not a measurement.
{"formula": "Er2(CO3)3", "space_group": "I2_13", "property": "orbital make-up of the electronic states", "method": {"name": "r²SCAN, with Löwdin's projections of the states", "program": "our DFT code", "known_error": "In our tests on 61 crystals, our DFT code and VASP agreed within 0.05 eV on a centre and 1 point on a share nine times in ten, but another choice of orbitals often changes a share by 10 to 60% of itself, and typically moves a centre by 0.1 eV, or by 0.3 for an early metal's d and 0.7 for a metal's p."}, "notes": ["Our DFT code projects the states on free atoms' orbitals, made orthogonal by Löwdin's method, and our own script averages over energy, so counts and shares are approximate.", "A shell's centre is the mean energy of the middle 80% of its filled states, over all its element's atoms, and its marks are the means around their 10% and 90% points. Its count includes its share of the bonds, so a formally empty shell has one too.", "What a shell has below the lowest energy that is counted, as in the 2s bands of N, O and F, is left out, so its count can be short.", "Energies are from the valence-band top, and states are counted down to −12 eV. A shell may have gaps between its marks, so its centre is a mean and needn't be a level. Weight in a distant band can pull a mark far out, and the centre too.", "The shares of the highest filled and the lowest empty state are means over any states that are degenerate with them. Those within 0.3 eV can differ, since a flatter band nearby can outweigh that state.", "The rest of the states lies in shells that aren't named, such as most elements' outer s, or in no orbital, as between the atoms. Most metals' empty p shells aren't projected on, so their neighbours' counts and shares take in part of that weight.", "The d shell of Er is wide enough to take in part of the neighbours' states, so its weight in the filled states can be too high.", "The remaining notes are on the crystal's structure and ground state.", "Er is calculated as trivalent, with its 4f electrons held in the core, so their moment and levels are left out. Its PAW file is pslibrary's, regenerated with an added f projector that was set by agreement with VASP.", "The gap in r²SCAN is usually too narrow, but the 4f levels that are left out, above all Pr's and Tb's, can really lie inside a wide gap, and make the real one narrower still."], "values": {"filled_shells": {"Er 5d": {"electrons_per_atom": 1.1, "centre_eV": -3.04, "lower_mark_eV": -7.0, "upper_mark_eV": -0.4}, "C 2p": {"electrons_per_atom": 1.4, "centre_eV": -5.23, "lower_mark_eV": -6.2, "upper_mark_eV": -4.7}, "O 2p": {"electrons_per_atom": 4.7, "centre_eV": -2.51, "lower_mark_eV": -6.5, "upper_mark_eV": -0.3}}, "shares_within_0.3_eV_of_the_valence_band_top_percent": {"O 2p": 94, "Er 5d": 4, "the rest": 1}, "shares_within_0.3_eV_of_the_conduction_band_bottom_percent": {"C 2p": 40, "Er 5d": 29, "O 2p": 21, "the rest": 9}, "shares_of_the_highest_filled_state_percent": {"O 2p": 95, "Er 5d": 3, "the rest": 2}, "shares_of_the_lowest_empty_state_percent": {"C 2p": 38, "Er 5d": 26, "O 2p": 19, "the rest": 17}}, "structure": {"cell": {"a": 9.032}, "sites": [["Er", "8a", 0.0292, 0.0292, 0.0292], ["C", "12b", 0.339, 0, 0.25], ["O", "12b", 0.4808, 0, 0.25], ["O", "24c", -0.0011, 0.1267, 0.2704]], "relaxed_in": "r²SCAN", "starting_structure": "a guess, made by putting other elements into another crystal's structure, and relaxing or resizing it with learned potentials"}, "ground_state": {"method": "r²SCAN", "program": "our DFT code", "energy_above_hull_meV_per_atom": 0, "magnetic_order_without_4f_moments": "none"}, "run_times": {"this_property": ["Our DFT code, r²SCAN single point with density of states (28 atoms, 4×4×4 k-mesh, 9×9×9 k-mesh for the density of states): 2.6 min on 16 vCPUs (Intel Xeon)."]}}